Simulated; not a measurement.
{"formula": "RbTaWO6", "space_group": "Ima2", "property": "phonon spectrum", "method": {"name": "harmonic phonons by finite displacements in r²SCAN", "program": "The DFT code for the forces and phonopy 4.13 for the interpolation, with our own scripts for the force constants and sums", "known_error": "In our tests of r²SCAN on insulators without moments, the highest optical frequency at Γ, without any longitudinal shift, was typically 1.3% from the measured one (91 crystals) and the entropy at 298 K 1.2% (62), with nine in ten within about 6 and 4%, but one soft polar mode was 30% too low."}, "notes": ["The force constants are from frozen waves at 5 distinct wavevectors, on a superlattice that is at least 14 Å across.", "The LO–TO splitting is from Born charges and ε∞ found by perturbation theory with r²SCAN.", "The optical frequencies at Γ are without the shift of the longitudinal modes.", "The sums over the modes are given whether or not the crystal survives to each temperature, and leave out anharmonicity and thermal expansion.", "An instability between the calculated wavevectors could be missed, as could a weak one to a uniform strain.", "The Debye temperature is that of a Debye spectrum with the same mean frequency, and can lie far from the usual one, which rests on the sound waves.", "Wavevectors q are in the reciprocal axes of the conventional cell. After ≡ comes the shortest equivalent one.", "The values leave out spin–orbit coupling.", "The remaining notes are on the crystal's structure and ground state.", "In a wide-gap oxide of Ti, V, Nb, Ta, Mo or W, the gap in r²SCAN is typically 0 to 15% below the measured edge of absorption, by our tests."], "caution": "Some of these results are doubtful; see the notes after them.", "values": {"has_imaginary_modes": false, "highest_frequency_cm-1": 975, "optical_frequencies_at_gamma_cm-1": [26, 33, 40, 44, 53, 54, 55, 60, 63, 100, 105, 136, 144, 162, 203, 215, 218, 219, 231, 242, 243, 253, 278, 292, 296, 323, 329, 343, 346, 355, 383, 383, 394, 409, 421, 425, 449, 474, 506, 527, 557, 575, 597, 601, 660, 670, 779, 791, 931, 959, 973], "highest_longitudinal_frequency_at_gamma_cm-1": 975, "frequencies_at_zone_boundary_cm-1": {"q = (0, 1/2, 1/2)": [19, 31, 33, 40, 45, 53, 55, 56, 64, 99, 111, 114, 124, 128, 131, 137, 166, 190, 195, 212, 227, 238, 245, 262, 268, 280, 288, 292, 326, 334, 350, 372, 380, 388, 404, 407, 420, 425, 426, 443, 478, 499, 515, 577, 584, 634, 653, 664, 743, 774, 892, 933, 957, 963], "q = (1/2, 0, 1/2)": [30, 30, 38, 38, 53, 53, 55, 55, 92, 92, 110, 110, 134, 134, 147, 147, 184, 184, 215, 215, 225, 225, 251, 251, 271, 271, 292, 292, 346, 346, 353, 353, 391, 391, 400, 400, 415, 415, 462, 462, 471, 471, 557, 557, 625, 625, 653, 653, 767, 767, 910, 910, 960, 960], "q = (0, 0, 1) ≡ (0, 1, 0)": [30, 35, 42, 46, 46, 54, 54, 60, 105, 118, 125, 128, 134, 136, 147, 163, 177, 193, 211, 211, 221, 227, 243, 267, 267, 291, 292, 326, 337, 343, 346, 374, 375, 381, 409, 418, 420, 424, 433, 443, 471, 485, 498, 609, 619, 637, 642, 662, 771, 786, 901, 917, 935, 975], "q = (1/2, 1/2, 0)": [33, 34, 36, 38, 50, 52, 55, 60, 63, 115, 118, 125, 134, 138, 139, 146, 175, 195, 203, 211, 225, 227, 258, 263, 267, 281, 288, 299, 335, 338, 346, 370, 370, 387, 393, 398, 421, 423, 444, 457, 477, 482, 532, 589, 624, 629, 638, 662, 771, 788, 852, 928, 951, 973]}, "dispersion_cm-1": {"(ζ, 0, 0)": {"ζ = 0": [0, 0, 0, 32, 33, 40, 44, 54, 55, 55, 60, 63, 100, 136, 144, 162, 201, 203, 218, 219, 231, 231, 243, 251, 253, 278, 292, 296, 323, 329, 346, 354, 355, 383, 383, 409, 421, 425, 449, 464, 474, 506, 557, 566, 597, 601, 660, 669, 779, 791, 827, 931, 959, 973], "ζ = 1/2*": [35, 37, 47, 52, 52, 57, 61, 82, 91, 93, 98, 133, 138, 138, 146, 165, 187, 191, 197, 206, 226, 235, 249, 259, 277, 283, 298, 299, 320, 329, 351, 353, 379, 384, 388, 411, 420, 429, 448, 457, 474, 485, 539, 595, 624, 627, 638, 665, 773, 787, 862, 915, 958, 974], "ζ = 1": [30, 35, 42, 46, 46, 54, 54, 60, 105, 118, 125, 128, 134, 136, 147, 163, 177, 193, 211, 211, 221, 227, 243, 267, 267, 291, 292, 326, 337, 343, 346, 374, 375, 381, 409, 418, 420, 424, 433, 443, 471, 485, 498, 609, 619, 637, 642, 662, 771, 786, 901, 917, 935, 975]}, "(0, ζ, 0)": {"ζ = 0": [0, 0, 0, 26, 33, 42, 44, 53, 54, 55, 60, 63, 105, 135, 144, 162, 188, 203, 215, 218, 219, 241, 242, 243, 276, 287, 292, 296, 323, 338, 343, 355, 367, 383, 394, 408, 421, 425, 449, 452, 474, 506, 527, 575, 597, 601, 660, 670, 779, 791, 825, 931, 959, 975], "ζ = 1/2*": [26, 38, 42, 46, 50, 53, 55, 59, 77, 83, 84, 100, 115, 137, 138, 174, 183, 194, 205, 211, 219, 231, 254, 263, 271, 287, 295, 304, 324, 339, 348, 357, 369, 391, 394, 410, 420, 424, 435, 453, 468, 498, 514, 593, 600, 610, 660, 663, 773, 790, 849, 932, 948, 974], "ζ = 1": [30, 35, 42, 46, 46, 54, 54, 60, 105, 118, 125, 128, 134, 136, 147, 163, 177, 193, 211, 211, 221, 227, 243, 267, 267, 291, 292, 326, 337, 343, 346, 374, 375, 381, 409, 418, 420, 424, 433, 443, 471, 485, 498, 609, 619, 637, 642, 662, 771, 786, 901, 917, 935, 975]}, "(0, 0, ζ)": {"ζ = 0": [0, 0, 0, 26, 33, 40, 45, 53, 55, 56, 60, 84, 100, 105, 136, 144, 203, 211, 215, 218, 231, 234, 242, 253, 278, 280, 292, 296, 327, 329, 343, 346, 366, 383, 394, 409, 421, 425, 449, 457, 474, 522, 527, 557, 575, 601, 660, 666, 670, 791, 888, 931, 961, 973], "ζ = 1/2*": [34, 34, 41, 51, 52, 55, 59, 79, 85, 92, 98, 115, 116, 128, 141, 159, 160, 201, 208, 213, 229, 230, 249, 271, 272, 281, 283, 288, 318, 341, 360, 369, 384, 394, 403, 405, 417, 420, 437, 446, 475, 500, 513, 578, 593, 624, 661, 663, 711, 782, 901, 934, 951, 970], "ζ = 1": [30, 35, 42, 46, 46, 54, 54, 60, 105, 118, 125, 128, 134, 136, 147, 163, 177, 193, 211, 211, 221, 227, 243, 267, 267, 291, 292, 326, 337, 343, 346, 374, 375, 381, 409, 418, 420, 424, 433, 443, 471, 485, 498, 609, 619, 637, 642, 662, 771, 786, 901, 917, 935, 975]}}, "density_of_states": {"bin_width_cm-1": 50, "percent_of_modes": [8, 11, 10, 5, 9, 9, 5, 8, 8, 5, 2, 3, 4, 3, 1, 3, 0, 2, 2, 3]}, "mean_frequency_cm-1": 348, "mean_frequency_by_element_cm-1": {"Rb": 51, "Ta": 170, "W": 199, "O": 452}, "debye_temperature_of_the_mean_frequency_K": 668, "widest_gap_cm-1": 34, "branch_groups": [{"branches": 50, "range_cm-1": [0, 791], "kinetic_energy_percent": {"O": 64, "Rb": 12, "Ta": 12, "W": 12}}, {"branches": 4, "range_cm-1": [825, 975], "kinetic_energy_percent": {"O": 97}}], "zero_point_energy_meV_per_atom": 64.7, "vibrational_free_energy_meV_per_atom": {"50 K": 64, "100 K": 61, "200 K": 47, "298 K": 26, "600 K": -75, "1000 K": -264}, "vibrational_entropy_J_per_K_mol_atoms": {"50 K": 3.6, "100 K": 8.6, "200 K": 17.2, "298 K": 24.2, "600 K": 39.1, "1000 K": 51.2}, "isochoric_heat_capacity_J_per_K_mol_atoms": {"50 K": 5.1, "100 K": 9.5, "200 K": 15.7, "298 K": 19.1, "600 K": 23.0, "1000 K": 24.2}, "isochoric_specific_heat_at_298_K_J_per_g_K": 0.315, "mean_on_site_force_constant_N_per_m": {"Rb": 16, "Ta": 469, "W": 729, "O": 246}, "rms_displacement_along_one_axis_at_298_K_Å": null, "rms_displacement_along_one_axis_at_0_K_Å": null, "rms_displacement_by_axis_at_298_K_Å": null}, "structure": {"cell": {"a": 7.336, "b": 10.176, "c": 7.536}, "sites": [["Rb", "4b", 0.25, 0.1384, 0], ["Ta", "4a", 0, 0, 0.4301], ["W", "4b", 0.25, 0.7414, 0.21], ["O", "4b", 0.25, 0.0674, 0.4184], ["O", "4b", 0.25, 0.6793, 0.4293], ["O", "8c", 0.0691, 0.6285, 0.1109], ["O", "8c", 0.0692, 0.6294, 0.7408]], "relaxed_in": "r²SCAN", "starting_structure": "a guess, made by putting other elements into another crystal's structure, and relaxing or resizing it with learned potentials"}, "ground_state": {"method": "r²SCAN", "program": "dft", "energy_above_hull_meV_per_atom": 0, "magnetic_order": "none"}, "notes_on_the_results": {"notes": ["No mode is imaginary at the wavevectors that were calculated. Between them the interpolation dips to 4i cm⁻¹ in a few modes, which is probably its own error.", "The zone's boundary is listed only where a wave doubles the cell. The softest mode there has 64% of its kinetic energy on Ta and 30% on W.", "The displacements are unsettled and may be far off, and the sums at 50 to 200 K are less sure than the rest, since they rest on the longest waves, which the interpolation makes too soft.", "The dispersion's lines are in the reciprocal axes of the conventional cell, and run from Γ up to the wave that doubles the primitive cell. A point with * is interpolated, which is least sure for the lowest branches, and can make a real mode imaginary. At ζ = 0 the longitudinal modes have their shift for that direction. Here the interpolation may well make the lowest modes too soft."]}, "run_times": {"this_property": ["r²SCAN single point (18 atoms, 4×4×4 k-mesh): 29 s on 4 vCPUs (Intel Xeon).", "r²SCAN single point, 133 runs: from 8 s (18 atoms, 4×4×4 k-mesh) to 61 s (36 atoms, 32 k-points) on 16 vCPUs, summing to 55 min.", "r²SCAN DFPT permittivity and Born charges with their ground state (18 atoms, 45 k-points, further k-points of its own for the field's response): 23 s on 16 vCPUs (Intel Xeon).", "phonopy, phonon spectrum and thermal properties from given force constants (18 atoms): 9 s on 4 vCPUs (AMD EPYC).", "phonopy, phonon density of states from given force constants (18 atoms): 5 s on 4 vCPUs (AMD EPYC).", "phonopy, phonon dispersion from given force constants (18 atoms): 2 s on 4 vCPUs (AMD EPYC).", "Together these used 15 vCPU-hours."]}}